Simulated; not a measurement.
{"series": "Thermal ALD from Co(iPr-amd)2 and SiH4 and then H2", "what_changes": "the film or its face", "about": "These values are gathered from the members' own records, and the series may have further members that aren't given here. A pair of members is compared in the methods that have both. The methods disagree on it if two put it in opposite orders, each by more than any stated margin, and it's otherwise too close to tell if one is within that margin. Signs are counted likewise. A percentage is null where the mean size is within the margin. Agreement between methods doesn't show that they're right.", "quantities": [{"quantity": "the lowest temperature at which the precursor by itself goes on depositing its metal, or a carbide, nitride, oxide or phosphide of it, in K", "methods_and_checks": ["Our own mean-field simulations of thermal ALD on one face of the film, every 25 °C from 50 to 650 °C, with rate constants from plane-wave DFT: rev-vdW-DF2's structures and vibrations, and each functional's single points. Doses are 10 Pa of the precursor for 2 s and 100 Pa of each co-reactant for 10 s. optB88-vdW is close kin to rev-vdW-DF2, and RPBE has no dispersion, which can give a molecule a false barrier to landing. The model has only the film's own surface and buries free carbon only where a quantity says so, so it can miss the decomposition that ends a real window. It assumes that by-products never return, so that an uphill cycle can run, that a dose of Si or B limits itself, and that just one layer of a compound film can react in a cycle, and mixes freely. It also assumes that H and a co-reactant's own species don't crowd the precursor's, though in DFT's layers they do. Many windows rest on that, so a note gives rev-vdW-DF2's value with shared crowding where it differs. Each cycle has its own list of steps, whose choice can change a carbon-bearing precursor's growth hundreds of times, and decide whether there is any. A full layer can jam, since a step's products need their whole size in it, which can give a false lack of growth. Growth can be very sensitive to those sizes: making one residue 7% smaller cut one cycle's a hundredfold, and giving fragments that differ only in H their own sizes, in place of one, moved some onsets by over 200 K, in several functionals alike. Growth counts as the film's where it's near its composition, the precursor doesn't go on depositing with its residues, and no one foreign solid stays favoured, with over one atom a nm² of its foreign elements on the face, through all the doses (in unlimited growth, the precursor's) of the last cycle, or of most of the last ones where they swing. One usually is after some dose, so a real film may be impure. Growth doesn't count as self-limited where a longer dose of the precursor, or of a co-reactant with Al or Zn, was found to raise the deposit steeply, to several layers. All four functionals put every checked deposition from a halide, a carbonyl or RuO4 too far uphill, by about half of its enthalpy's mean size, so a lack of growth, or etching, may be false even where they agree. This model missed our pass mark against published processes (70% of each outcome right, and temperatures within 50 K, better than guessing their median and 75% in order). So did an earlier version, whose cases guided its changes. It ran at its own doses, on flat faces, and is fitted to no case, but wasn't built blind to any. Growth counted, self-limited or not, at any temperature that the paper tried, unless one foreign solid stayed favoured. The figures are rev-vdW-DF2's. Its new cases are too few for a pass. Of 6 processes that grew the metal, it grew it in 3, but all of those are just old cases with one more dose. In 6 that grew an oxide or a nitride, it grew no metal, but nothing else either. For 7 precursors, its temperatures of decomposition were a mean 219 K from the published ones (42% of the absolute temperature; +162 K with its sign), or 120 K (23%; +40 K) if their carbon can become graphite, against 85 K for guessing their median. Many of the published ones are only upper bounds, and one is disputed. On the old cases, which are no test of the changes, it grew the metal in 19 of the 24 that did (RPBE in 4, and rev-vdW-DF2 in 2 if every adsorbate crowds every other), and wrongly in 3 of the 11 that didn't. It was off by 78 K (16%; +58 K) in 18 lowest reported temperatures of growth, against 47 K for guessing, and by 267 K (50%; +255 K) in 8 of decomposition, or 126 K (24%; +37 K) with graphite, against 86 K. Temperatures outside 50 to 650 °C count as those ends, and without graphite 9 of the 15 precursors didn't decompose below 650 °C. Most of the processes that grew the metal burn the ligands of Ru, Rh or Ir, and none confirms the model's growth from a chloride, or of a silicide or an aluminide. The model also missed our pass mark on published processes for Co, Cu, Ni, Pt, W and four nitrides, with no silicide or aluminide among them. They were listed beforehand, but the model was then changed after runs on closely related cycles, and a few weren't calculated. In rev-vdW-DF2 it grew the metal in 13 of 15 that did (7 if every adsorbate crowds every other, and 4 in RPBE), though two of those were only a Cu precursor's own decomposition. The count stayed at 13 until more of nitrogen's steps were added, which made it 14, but that came after these results had been seen, so the gain is no test. It grew the metal in just 2 of 12 more that had been set aside as poorer tests. It grew a conducting nitride in 2 of 10 that did, and only from 450 °C. Of 28 that gave an oxide, another nitride or nothing, it wrongly grew the conductor in 11 (4 with that crowding), and nothing in 14. With O₂ or O₃ as the only co-reactant, all 12 processes of Co, Cu, Ni and W really gave oxides, but it gave the metal in 7. It was off by a mean 122 K (23% of the absolute temperature; +89 K with its sign) in 11 lowest reported temperatures of growth, most of all on the nitrides, against 79 K for guessing their median. In 11 temperatures of decomposition, many only bounds and none on Cu or Ni, it was off by 264 K (51%; +264 K), or 135 K (26%; +84 K) with graphite, against 66 K. Those figures count as 650 °C the 2 that didn't grow below that, and the 7 that didn't decompose (1 with graphite)."], "members": [{"member": "CoSi(100)", "note": "No temperature can be given in r²SCAN+rVV10 and RPBE. Any metal from the precursor by itself grows at this compound face's rates, though it would soon cover the face, so such growth may be false. As the precursor lands, a ligand already lets go of much of its hold on the metal, so its binding includes that, and its first barriers aren't those of the whole molecule. Whether a search finds such a form is partly chance, and can make similar precursors' binding differ by over 2 eV. The precursor's carbon has no sink in the model's main runs, so any that stays shuts the face, and limits the growth by assumption. A lack of deposition by the precursor alone, or a window's upper end, is therefore no sign that it's stable. In the other limit, if its carbon can also become graphite with no barrier, which may be too easy, the precursor alone first goes on depositing at 100 °C in rev-vdW-DF2. Only bare C atoms and chains become graphite, so any other fragments can jam the face, and delay that by over 100 K. Each functional takes free Co(iPr-amd)2 at its own lowest spin, with 1 unpaired electron in rev-vdW-DF2, but 3 in r²SCAN+rVV10 and 3 in RPBE. On the face they all began from rev-vdW-DF2's spin, so one that favours another may bind it too weakly, by up to several tenths of an eV.", "rev-vdW-DF2": 373.0}, {"member": "CoSi₂(110)", "note": "No temperature can be given in rev-vdW-DF2, r²SCAN+rVV10, optB88-vdW and RPBE. As the precursor lands, a ligand already lets go of much of its hold on the metal, so its binding includes that, and its first barriers aren't those of the whole molecule. Whether a search finds such a form is partly chance, and can make similar precursors' binding differ by over 2 eV. The precursor's carbon has no sink in the model's main runs, so any that stays shuts the face, and limits the growth by assumption. A lack of deposition by the precursor alone, or a window's upper end, is therefore no sign that it's stable. In the other limit, if its carbon can also become graphite with no barrier, which may be too easy, the precursor alone first goes on depositing at 375 °C in rev-vdW-DF2. Only bare C atoms and chains become graphite, so any other fragments can jam the face, and delay that by over 100 K. Each functional takes free Co(iPr-amd)2 at its own lowest spin, with 1 unpaired electron in rev-vdW-DF2, but 3 in r²SCAN+rVV10 and 3 in RPBE. On the face they all began from rev-vdW-DF2's spin, so one that favours another may bind it too weakly, by up to several tenths of an eV."}, {"member": "CoSi₂(111)", "note": "No temperature can be given in RPBE. Any metal from the precursor by itself grows at this compound face's rates, though it would soon cover the face, so such growth may be false. As the precursor lands, a ligand already lets go of much of its hold on the metal, so its binding includes that, and its first barriers aren't those of the whole molecule. Whether a search finds such a form is partly chance, and can make similar precursors' binding differ by over 2 eV. The precursor's carbon has no sink in the model's main runs, so any that stays shuts the face, and limits the growth by assumption. A lack of deposition by the precursor alone, or a window's upper end, is therefore no sign that it's stable. In the other limit, if its carbon can also become graphite with no barrier, which may be too easy, the precursor alone first goes on depositing at 250 °C in rev-vdW-DF2. Only bare C atoms and chains become graphite, so any other fragments can jam the face, and delay that by over 100 K. Each functional takes free Co(iPr-amd)2 at its own lowest spin, with 1 unpaired electron in rev-vdW-DF2, but 3 in r²SCAN+rVV10 and 3 in RPBE. On the face they all began from rev-vdW-DF2's spin, so one that favours another may bind it too weakly, by up to several tenths of an eV. Near or below the simulated amounts of N*, DFT's layers rebuild the face or react, so their saturation is unsure, and a real face may go on reacting.", "rev-vdW-DF2": 523.0, "optB88-vdW": 548.0}]}, {"quantity": "the lowest temperature at which one dose of the precursor by itself leaves a C atom a nm² in broken ligands, in K", "methods_and_checks": ["Our own mean-field simulations of thermal ALD on one face of the film, every 25 °C from 50 to 650 °C, with rate constants from plane-wave DFT: rev-vdW-DF2's structures and vibrations, and each functional's single points. Doses are 10 Pa of the precursor for 2 s and 100 Pa of each co-reactant for 10 s. optB88-vdW is close kin to rev-vdW-DF2, and RPBE has no dispersion, which can give a molecule a false barrier to landing. The model has only the film's own surface and buries free carbon only where a quantity says so, so it can miss the decomposition that ends a real window. It assumes that by-products never return, so that an uphill cycle can run, that a dose of Si or B limits itself, and that just one layer of a compound film can react in a cycle, and mixes freely. It also assumes that H and a co-reactant's own species don't crowd the precursor's, though in DFT's layers they do. Many windows rest on that, so a note gives rev-vdW-DF2's value with shared crowding where it differs. Each cycle has its own list of steps, whose choice can change a carbon-bearing precursor's growth hundreds of times, and decide whether there is any. A full layer can jam, since a step's products need their whole size in it, which can give a false lack of growth. Growth can be very sensitive to those sizes: making one residue 7% smaller cut one cycle's a hundredfold, and giving fragments that differ only in H their own sizes, in place of one, moved some onsets by over 200 K, in several functionals alike. Growth counts as the film's where it's near its composition, the precursor doesn't go on depositing with its residues, and no one foreign solid stays favoured, with over one atom a nm² of its foreign elements on the face, through all the doses (in unlimited growth, the precursor's) of the last cycle, or of most of the last ones where they swing. One usually is after some dose, so a real film may be impure. Growth doesn't count as self-limited where a longer dose of the precursor, or of a co-reactant with Al or Zn, was found to raise the deposit steeply, to several layers. All four functionals put every checked deposition from a halide, a carbonyl or RuO4 too far uphill, by about half of its enthalpy's mean size, so a lack of growth, or etching, may be false even where they agree. This model missed our pass mark against published processes (70% of each outcome right, and temperatures within 50 K, better than guessing their median and 75% in order). So did an earlier version, whose cases guided its changes. It ran at its own doses, on flat faces, and is fitted to no case, but wasn't built blind to any. Growth counted, self-limited or not, at any temperature that the paper tried, unless one foreign solid stayed favoured. The figures are rev-vdW-DF2's. Its new cases are too few for a pass. Of 6 processes that grew the metal, it grew it in 3, but all of those are just old cases with one more dose. In 6 that grew an oxide or a nitride, it grew no metal, but nothing else either. For 7 precursors, its temperatures of decomposition were a mean 219 K from the published ones (42% of the absolute temperature; +162 K with its sign), or 120 K (23%; +40 K) if their carbon can become graphite, against 85 K for guessing their median. Many of the published ones are only upper bounds, and one is disputed. On the old cases, which are no test of the changes, it grew the metal in 19 of the 24 that did (RPBE in 4, and rev-vdW-DF2 in 2 if every adsorbate crowds every other), and wrongly in 3 of the 11 that didn't. It was off by 78 K (16%; +58 K) in 18 lowest reported temperatures of growth, against 47 K for guessing, and by 267 K (50%; +255 K) in 8 of decomposition, or 126 K (24%; +37 K) with graphite, against 86 K. Temperatures outside 50 to 650 °C count as those ends, and without graphite 9 of the 15 precursors didn't decompose below 650 °C. Most of the processes that grew the metal burn the ligands of Ru, Rh or Ir, and none confirms the model's growth from a chloride, or of a silicide or an aluminide. The model also missed our pass mark on published processes for Co, Cu, Ni, Pt, W and four nitrides, with no silicide or aluminide among them. They were listed beforehand, but the model was then changed after runs on closely related cycles, and a few weren't calculated. In rev-vdW-DF2 it grew the metal in 13 of 15 that did (7 if every adsorbate crowds every other, and 4 in RPBE), though two of those were only a Cu precursor's own decomposition. The count stayed at 13 until more of nitrogen's steps were added, which made it 14, but that came after these results had been seen, so the gain is no test. It grew the metal in just 2 of 12 more that had been set aside as poorer tests. It grew a conducting nitride in 2 of 10 that did, and only from 450 °C. Of 28 that gave an oxide, another nitride or nothing, it wrongly grew the conductor in 11 (4 with that crowding), and nothing in 14. With O₂ or O₃ as the only co-reactant, all 12 processes of Co, Cu, Ni and W really gave oxides, but it gave the metal in 7. It was off by a mean 122 K (23% of the absolute temperature; +89 K with its sign) in 11 lowest reported temperatures of growth, most of all on the nitrides, against 79 K for guessing their median. In 11 temperatures of decomposition, many only bounds and none on Cu or Ni, it was off by 264 K (51%; +264 K), or 135 K (26%; +84 K) with graphite, against 66 K. Those figures count as 650 °C the 2 that didn't grow below that, and the 7 that didn't decompose (1 with graphite)."], "members": [{"member": "CoSi(100)", "note": "None up to 923 K in RPBE. Perhaps lower in rev-vdW-DF2, r²SCAN+rVV10 and optB88-vdW. Any metal from the precursor by itself grows at this compound face's rates, though it would soon cover the face, so such growth may be false. As the precursor lands, a ligand already lets go of much of its hold on the metal, so its binding includes that, and its first barriers aren't those of the whole molecule. Whether a search finds such a form is partly chance, and can make similar precursors' binding differ by over 2 eV. The precursor's carbon has no sink in the model's main runs, so any that stays shuts the face, and limits the growth by assumption. A lack of deposition by the precursor alone, or a window's upper end, is therefore no sign that it's stable. In the other limit, if its carbon can also become graphite with no barrier, which may be too easy, the precursor alone first goes on depositing at 100 °C in rev-vdW-DF2. Only bare C atoms and chains become graphite, so any other fragments can jam the face, and delay that by over 100 K. Each functional takes free Co(iPr-amd)2 at its own lowest spin, with 1 unpaired electron in rev-vdW-DF2, but 3 in r²SCAN+rVV10 and 3 in RPBE. On the face they all began from rev-vdW-DF2's spin, so one that favours another may bind it too weakly, by up to several tenths of an eV.", "rev-vdW-DF2": 323.0, "r²SCAN+rVV10": 323.0, "optB88-vdW": 323.0}, {"member": "CoSi₂(110)", "note": "None up to 923 K in RPBE. Perhaps lower in rev-vdW-DF2, r²SCAN+rVV10 and optB88-vdW. As the precursor lands, a ligand already lets go of much of its hold on the metal, so its binding includes that, and its first barriers aren't those of the whole molecule. Whether a search finds such a form is partly chance, and can make similar precursors' binding differ by over 2 eV. The precursor's carbon has no sink in the model's main runs, so any that stays shuts the face, and limits the growth by assumption. A lack of deposition by the precursor alone, or a window's upper end, is therefore no sign that it's stable. In the other limit, if its carbon can also become graphite with no barrier, which may be too easy, the precursor alone first goes on depositing at 375 °C in rev-vdW-DF2. Only bare C atoms and chains become graphite, so any other fragments can jam the face, and delay that by over 100 K. Each functional takes free Co(iPr-amd)2 at its own lowest spin, with 1 unpaired electron in rev-vdW-DF2, but 3 in r²SCAN+rVV10 and 3 in RPBE. On the face they all began from rev-vdW-DF2's spin, so one that favours another may bind it too weakly, by up to several tenths of an eV.", "rev-vdW-DF2": 323.0, "r²SCAN+rVV10": 323.0, "optB88-vdW": 323.0}, {"member": "CoSi₂(111)", "note": "None up to 923 K in RPBE. Perhaps lower in rev-vdW-DF2, r²SCAN+rVV10 and optB88-vdW. Any metal from the precursor by itself grows at this compound face's rates, though it would soon cover the face, so such growth may be false. As the precursor lands, a ligand already lets go of much of its hold on the metal, so its binding includes that, and its first barriers aren't those of the whole molecule. Whether a search finds such a form is partly chance, and can make similar precursors' binding differ by over 2 eV. The precursor's carbon has no sink in the model's main runs, so any that stays shuts the face, and limits the growth by assumption. A lack of deposition by the precursor alone, or a window's upper end, is therefore no sign that it's stable. In the other limit, if its carbon can also become graphite with no barrier, which may be too easy, the precursor alone first goes on depositing at 250 °C in rev-vdW-DF2. Only bare C atoms and chains become graphite, so any other fragments can jam the face, and delay that by over 100 K. Each functional takes free Co(iPr-amd)2 at its own lowest spin, with 1 unpaired electron in rev-vdW-DF2, but 3 in r²SCAN+rVV10 and 3 in RPBE. On the face they all began from rev-vdW-DF2's spin, so one that favours another may bind it too weakly, by up to several tenths of an eV. Near or below the simulated amounts of N*, DFT's layers rebuild the face or react, so their saturation is unsure, and a real face may go on reacting.", "rev-vdW-DF2": 323.0, "r²SCAN+rVV10": 323.0, "optB88-vdW": 323.0}], "agreement": {"margin": 25.0, "all methods": {"on_each_member's_sign": {"agree": 3, "disagree": 0}, "on_each_pair's_order": {"agree": 0, "disagree": 0, "too_close_to_tell": 3}}, "r²SCAN+rVV10 against rev-vdW-DF2": {"on_each_member's_sign": {"agree": 3, "disagree": 0}, "on_each_pair's_order": {"agree": 0, "disagree": 0, "too_close_to_tell": 3}, "mean_difference": 0.0, "mean_absolute_difference_as_percent_of_the_mean_size": 0.0, "mean_absolute_difference_in_changes_between_members_as_percent_of_their_mean_size": null}, "optB88-vdW against rev-vdW-DF2": {"on_each_member's_sign": {"agree": 3, "disagree": 0}, "on_each_pair's_order": {"agree": 0, "disagree": 0, "too_close_to_tell": 3}, "mean_difference": 0.0, "mean_absolute_difference_as_percent_of_the_mean_size": 0.0, "mean_absolute_difference_in_changes_between_members_as_percent_of_their_mean_size": null}}}, {"quantity": "the lowest temperature at which the precursor by itself goes on depositing if its carbon can also become graphite with no barrier, in K", "methods_and_checks": ["Our own mean-field simulations of thermal ALD on one face of the film, every 25 °C from 50 to 650 °C, with rate constants from plane-wave DFT: rev-vdW-DF2's structures and vibrations, and each functional's single points. Doses are 10 Pa of the precursor for 2 s and 100 Pa of each co-reactant for 10 s. optB88-vdW is close kin to rev-vdW-DF2, and RPBE has no dispersion, which can give a molecule a false barrier to landing. The model has only the film's own surface and buries free carbon only where a quantity says so, so it can miss the decomposition that ends a real window. It assumes that by-products never return, so that an uphill cycle can run, that a dose of Si or B limits itself, and that just one layer of a compound film can react in a cycle, and mixes freely. It also assumes that H and a co-reactant's own species don't crowd the precursor's, though in DFT's layers they do. Many windows rest on that, so a note gives rev-vdW-DF2's value with shared crowding where it differs. Each cycle has its own list of steps, whose choice can change a carbon-bearing precursor's growth hundreds of times, and decide whether there is any. A full layer can jam, since a step's products need their whole size in it, which can give a false lack of growth. Growth can be very sensitive to those sizes: making one residue 7% smaller cut one cycle's a hundredfold, and giving fragments that differ only in H their own sizes, in place of one, moved some onsets by over 200 K, in several functionals alike. Growth counts as the film's where it's near its composition, the precursor doesn't go on depositing with its residues, and no one foreign solid stays favoured, with over one atom a nm² of its foreign elements on the face, through all the doses (in unlimited growth, the precursor's) of the last cycle, or of most of the last ones where they swing. One usually is after some dose, so a real film may be impure. Growth doesn't count as self-limited where a longer dose of the precursor, or of a co-reactant with Al or Zn, was found to raise the deposit steeply, to several layers. All four functionals put every checked deposition from a halide, a carbonyl or RuO4 too far uphill, by about half of its enthalpy's mean size, so a lack of growth, or etching, may be false even where they agree. This model missed our pass mark against published processes (70% of each outcome right, and temperatures within 50 K, better than guessing their median and 75% in order). So did an earlier version, whose cases guided its changes. It ran at its own doses, on flat faces, and is fitted to no case, but wasn't built blind to any. Growth counted, self-limited or not, at any temperature that the paper tried, unless one foreign solid stayed favoured. The figures are rev-vdW-DF2's. Its new cases are too few for a pass. Of 6 processes that grew the metal, it grew it in 3, but all of those are just old cases with one more dose. In 6 that grew an oxide or a nitride, it grew no metal, but nothing else either. For 7 precursors, its temperatures of decomposition were a mean 219 K from the published ones (42% of the absolute temperature; +162 K with its sign), or 120 K (23%; +40 K) if their carbon can become graphite, against 85 K for guessing their median. Many of the published ones are only upper bounds, and one is disputed. On the old cases, which are no test of the changes, it grew the metal in 19 of the 24 that did (RPBE in 4, and rev-vdW-DF2 in 2 if every adsorbate crowds every other), and wrongly in 3 of the 11 that didn't. It was off by 78 K (16%; +58 K) in 18 lowest reported temperatures of growth, against 47 K for guessing, and by 267 K (50%; +255 K) in 8 of decomposition, or 126 K (24%; +37 K) with graphite, against 86 K. Temperatures outside 50 to 650 °C count as those ends, and without graphite 9 of the 15 precursors didn't decompose below 650 °C. Most of the processes that grew the metal burn the ligands of Ru, Rh or Ir, and none confirms the model's growth from a chloride, or of a silicide or an aluminide. The model also missed our pass mark on published processes for Co, Cu, Ni, Pt, W and four nitrides, with no silicide or aluminide among them. They were listed beforehand, but the model was then changed after runs on closely related cycles, and a few weren't calculated. In rev-vdW-DF2 it grew the metal in 13 of 15 that did (7 if every adsorbate crowds every other, and 4 in RPBE), though two of those were only a Cu precursor's own decomposition. The count stayed at 13 until more of nitrogen's steps were added, which made it 14, but that came after these results had been seen, so the gain is no test. It grew the metal in just 2 of 12 more that had been set aside as poorer tests. It grew a conducting nitride in 2 of 10 that did, and only from 450 °C. Of 28 that gave an oxide, another nitride or nothing, it wrongly grew the conductor in 11 (4 with that crowding), and nothing in 14. With O₂ or O₃ as the only co-reactant, all 12 processes of Co, Cu, Ni and W really gave oxides, but it gave the metal in 7. It was off by a mean 122 K (23% of the absolute temperature; +89 K with its sign) in 11 lowest reported temperatures of growth, most of all on the nitrides, against 79 K for guessing their median. In 11 temperatures of decomposition, many only bounds and none on Cu or Ni, it was off by 264 K (51%; +264 K), or 135 K (26%; +84 K) with graphite, against 66 K. Those figures count as 650 °C the 2 that didn't grow below that, and the 7 that didn't decompose (1 with graphite)."], "members": [{"member": "CoSi(100)", "note": "No temperature can be given in RPBE. Any metal from the precursor by itself grows at this compound face's rates, though it would soon cover the face, so such growth may be false. As the precursor lands, a ligand already lets go of much of its hold on the metal, so its binding includes that, and its first barriers aren't those of the whole molecule. Whether a search finds such a form is partly chance, and can make similar precursors' binding differ by over 2 eV. The precursor's carbon has no sink in the model's main runs, so any that stays shuts the face, and limits the growth by assumption. A lack of deposition by the precursor alone, or a window's upper end, is therefore no sign that it's stable. In the other limit, if its carbon can also become graphite with no barrier, which may be too easy, the precursor alone first goes on depositing at 100 °C in rev-vdW-DF2. Only bare C atoms and chains become graphite, so any other fragments can jam the face, and delay that by over 100 K. Each functional takes free Co(iPr-amd)2 at its own lowest spin, with 1 unpaired electron in rev-vdW-DF2, but 3 in r²SCAN+rVV10 and 3 in RPBE. On the face they all began from rev-vdW-DF2's spin, so one that favours another may bind it too weakly, by up to several tenths of an eV.", "rev-vdW-DF2": 373.0}, {"member": "CoSi₂(110)", "note": "No temperature can be given in RPBE. With shared crowding, none. As the precursor lands, a ligand already lets go of much of its hold on the metal, so its binding includes that, and its first barriers aren't those of the whole molecule. Whether a search finds such a form is partly chance, and can make similar precursors' binding differ by over 2 eV. The precursor's carbon has no sink in the model's main runs, so any that stays shuts the face, and limits the growth by assumption. A lack of deposition by the precursor alone, or a window's upper end, is therefore no sign that it's stable. In the other limit, if its carbon can also become graphite with no barrier, which may be too easy, the precursor alone first goes on depositing at 375 °C in rev-vdW-DF2. Only bare C atoms and chains become graphite, so any other fragments can jam the face, and delay that by over 100 K. Each functional takes free Co(iPr-amd)2 at its own lowest spin, with 1 unpaired electron in rev-vdW-DF2, but 3 in r²SCAN+rVV10 and 3 in RPBE. On the face they all began from rev-vdW-DF2's spin, so one that favours another may bind it too weakly, by up to several tenths of an eV.", "rev-vdW-DF2": 648.0, "r²SCAN+rVV10": 698.0}, {"member": "CoSi₂(111)", "note": "No temperature can be given in RPBE. Any metal from the precursor by itself grows at this compound face's rates, though it would soon cover the face, so such growth may be false. As the precursor lands, a ligand already lets go of much of its hold on the metal, so its binding includes that, and its first barriers aren't those of the whole molecule. Whether a search finds such a form is partly chance, and can make similar precursors' binding differ by over 2 eV. The precursor's carbon has no sink in the model's main runs, so any that stays shuts the face, and limits the growth by assumption. A lack of deposition by the precursor alone, or a window's upper end, is therefore no sign that it's stable. In the other limit, if its carbon can also become graphite with no barrier, which may be too easy, the precursor alone first goes on depositing at 250 °C in rev-vdW-DF2. Only bare C atoms and chains become graphite, so any other fragments can jam the face, and delay that by over 100 K. Each functional takes free Co(iPr-amd)2 at its own lowest spin, with 1 unpaired electron in rev-vdW-DF2, but 3 in r²SCAN+rVV10 and 3 in RPBE. On the face they all began from rev-vdW-DF2's spin, so one that favours another may bind it too weakly, by up to several tenths of an eV. Near or below the simulated amounts of N*, DFT's layers rebuild the face or react, so their saturation is unsure, and a real face may go on reacting.", "rev-vdW-DF2": 523.0, "optB88-vdW": 548.0}]}, {"quantity": "the width of the film's window of self-limited growth up to 400 °C, in K (25 for each temperature in it)", "methods_and_checks": ["Our own mean-field simulations of thermal ALD on one face of the film, every 25 °C from 50 to 650 °C, with rate constants from plane-wave DFT: rev-vdW-DF2's structures and vibrations, and each functional's single points. Doses are 10 Pa of the precursor for 2 s and 100 Pa of each co-reactant for 10 s. optB88-vdW is close kin to rev-vdW-DF2, and RPBE has no dispersion, which can give a molecule a false barrier to landing. The model has only the film's own surface and buries free carbon only where a quantity says so, so it can miss the decomposition that ends a real window. It assumes that by-products never return, so that an uphill cycle can run, that a dose of Si or B limits itself, and that just one layer of a compound film can react in a cycle, and mixes freely. It also assumes that H and a co-reactant's own species don't crowd the precursor's, though in DFT's layers they do. Many windows rest on that, so a note gives rev-vdW-DF2's value with shared crowding where it differs. Each cycle has its own list of steps, whose choice can change a carbon-bearing precursor's growth hundreds of times, and decide whether there is any. A full layer can jam, since a step's products need their whole size in it, which can give a false lack of growth. Growth can be very sensitive to those sizes: making one residue 7% smaller cut one cycle's a hundredfold, and giving fragments that differ only in H their own sizes, in place of one, moved some onsets by over 200 K, in several functionals alike. Growth counts as the film's where it's near its composition, the precursor doesn't go on depositing with its residues, and no one foreign solid stays favoured, with over one atom a nm² of its foreign elements on the face, through all the doses (in unlimited growth, the precursor's) of the last cycle, or of most of the last ones where they swing. One usually is after some dose, so a real film may be impure. Growth doesn't count as self-limited where a longer dose of the precursor, or of a co-reactant with Al or Zn, was found to raise the deposit steeply, to several layers. All four functionals put every checked deposition from a halide, a carbonyl or RuO4 too far uphill, by about half of its enthalpy's mean size, so a lack of growth, or etching, may be false even where they agree. This model missed our pass mark against published processes (70% of each outcome right, and temperatures within 50 K, better than guessing their median and 75% in order). So did an earlier version, whose cases guided its changes. It ran at its own doses, on flat faces, and is fitted to no case, but wasn't built blind to any. Growth counted, self-limited or not, at any temperature that the paper tried, unless one foreign solid stayed favoured. The figures are rev-vdW-DF2's. Its new cases are too few for a pass. Of 6 processes that grew the metal, it grew it in 3, but all of those are just old cases with one more dose. In 6 that grew an oxide or a nitride, it grew no metal, but nothing else either. For 7 precursors, its temperatures of decomposition were a mean 219 K from the published ones (42% of the absolute temperature; +162 K with its sign), or 120 K (23%; +40 K) if their carbon can become graphite, against 85 K for guessing their median. Many of the published ones are only upper bounds, and one is disputed. On the old cases, which are no test of the changes, it grew the metal in 19 of the 24 that did (RPBE in 4, and rev-vdW-DF2 in 2 if every adsorbate crowds every other), and wrongly in 3 of the 11 that didn't. It was off by 78 K (16%; +58 K) in 18 lowest reported temperatures of growth, against 47 K for guessing, and by 267 K (50%; +255 K) in 8 of decomposition, or 126 K (24%; +37 K) with graphite, against 86 K. Temperatures outside 50 to 650 °C count as those ends, and without graphite 9 of the 15 precursors didn't decompose below 650 °C. Most of the processes that grew the metal burn the ligands of Ru, Rh or Ir, and none confirms the model's growth from a chloride, or of a silicide or an aluminide. The model also missed our pass mark on published processes for Co, Cu, Ni, Pt, W and four nitrides, with no silicide or aluminide among them. They were listed beforehand, but the model was then changed after runs on closely related cycles, and a few weren't calculated. In rev-vdW-DF2 it grew the metal in 13 of 15 that did (7 if every adsorbate crowds every other, and 4 in RPBE), though two of those were only a Cu precursor's own decomposition. The count stayed at 13 until more of nitrogen's steps were added, which made it 14, but that came after these results had been seen, so the gain is no test. It grew the metal in just 2 of 12 more that had been set aside as poorer tests. It grew a conducting nitride in 2 of 10 that did, and only from 450 °C. Of 28 that gave an oxide, another nitride or nothing, it wrongly grew the conductor in 11 (4 with that crowding), and nothing in 14. With O₂ or O₃ as the only co-reactant, all 12 processes of Co, Cu, Ni and W really gave oxides, but it gave the metal in 7. It was off by a mean 122 K (23% of the absolute temperature; +89 K with its sign) in 11 lowest reported temperatures of growth, most of all on the nitrides, against 79 K for guessing their median. In 11 temperatures of decomposition, many only bounds and none on Cu or Ni, it was off by 264 K (51%; +264 K), or 135 K (26%; +84 K) with graphite, against 66 K. Those figures count as 650 °C the 2 that didn't grow below that, and the 7 that didn't decompose (1 with graphite)."], "members": [{"member": "CoSi(100)", "note": "Any metal from the precursor by itself grows at this compound face's rates, though it would soon cover the face, so such growth may be false. As the precursor lands, a ligand already lets go of much of its hold on the metal, so its binding includes that, and its first barriers aren't those of the whole molecule. Whether a search finds such a form is partly chance, and can make similar precursors' binding differ by over 2 eV. The precursor's carbon has no sink in the model's main runs, so any that stays shuts the face, and limits the growth by assumption. A lack of deposition by the precursor alone, or a window's upper end, is therefore no sign that it's stable. In the other limit, if its carbon can also become graphite with no barrier, which may be too easy, the precursor alone first goes on depositing at 100 °C in rev-vdW-DF2. Only bare C atoms and chains become graphite, so any other fragments can jam the face, and delay that by over 100 K. Each functional takes free Co(iPr-amd)2 at its own lowest spin, with 1 unpaired electron in rev-vdW-DF2, but 3 in r²SCAN+rVV10 and 3 in RPBE. On the face they all began from rev-vdW-DF2's spin, so one that favours another may bind it too weakly, by up to several tenths of an eV. Growth counts as self-limited at 175 to 400 °C in rev-vdW-DF2, though it's unlimited at a lower temperature. Only thresholds tell the two apart, so it may still rise in step with the dose. ", "rev-vdW-DF2": 0.0, "r²SCAN+rVV10": 0.0, "optB88-vdW": 0.0, "RPBE": 0.0}, {"member": "CoSi₂(110)", "note": "With shared crowding, 0 K. The precursor's own deposition leaves 0 K of rev-vdW-DF2's window if its carbon can also become graphite with no barrier. At 400 °C rev-vdW-DF2 favours solid C after Co(iPr-amd)2, by 0.86 eV an atom; and Si3N4 after SiH4, by 1.01 eV an atom. The model keeps such atoms on top, for another dose to remove, so a real film may be less pure, or that solid. As the precursor lands, a ligand already lets go of much of its hold on the metal, so its binding includes that, and its first barriers aren't those of the whole molecule. Whether a search finds such a form is partly chance, and can make similar precursors' binding differ by over 2 eV. The precursor's carbon has no sink in the model's main runs, so any that stays shuts the face, and limits the growth by assumption. A lack of deposition by the precursor alone, or a window's upper end, is therefore no sign that it's stable. In the other limit, if its carbon can also become graphite with no barrier, which may be too easy, the precursor alone first goes on depositing at 375 °C in rev-vdW-DF2. Only bare C atoms and chains become graphite, so any other fragments can jam the face, and delay that by over 100 K. Each functional takes free Co(iPr-amd)2 at its own lowest spin, with 1 unpaired electron in rev-vdW-DF2, but 3 in r²SCAN+rVV10 and 3 in RPBE. On the face they all began from rev-vdW-DF2's spin, so one that favours another may bind it too weakly, by up to several tenths of an eV. At 475 °C in r²SCAN+rVV10 the cycles don't settle, but swing, and their mean is given. Such swings need the model's uniform layer, and may not be real.", "rev-vdW-DF2": 25.0, "r²SCAN+rVV10": 0.0, "optB88-vdW": 25.0, "RPBE": 0.0}, {"member": "CoSi₂(111)", "note": "Any metal from the precursor by itself grows at this compound face's rates, though it would soon cover the face, so such growth may be false. As the precursor lands, a ligand already lets go of much of its hold on the metal, so its binding includes that, and its first barriers aren't those of the whole molecule. Whether a search finds such a form is partly chance, and can make similar precursors' binding differ by over 2 eV. The precursor's carbon has no sink in the model's main runs, so any that stays shuts the face, and limits the growth by assumption. A lack of deposition by the precursor alone, or a window's upper end, is therefore no sign that it's stable. In the other limit, if its carbon can also become graphite with no barrier, which may be too easy, the precursor alone first goes on depositing at 250 °C in rev-vdW-DF2. Only bare C atoms and chains become graphite, so any other fragments can jam the face, and delay that by over 100 K. Each functional takes free Co(iPr-amd)2 at its own lowest spin, with 1 unpaired electron in rev-vdW-DF2, but 3 in r²SCAN+rVV10 and 3 in RPBE. On the face they all began from rev-vdW-DF2's spin, so one that favours another may bind it too weakly, by up to several tenths of an eV. Growth counts as self-limited at 300 to 400 °C in rev-vdW-DF2; 325 to 450 °C in optB88-vdW, though it's unlimited at a lower temperature. Only thresholds tell the two apart, so it may still rise in step with the dose. At 250 to 275 °C in optB88-vdW the cycles don't settle, but swing, and their mean is given. Such swings need the model's uniform layer, and may not be real. In rev-vdW-DF2 at 400 °C a dose converts or removes nearly all of the main solid in the one layer within reach, so with a deeper reach it might go on. Near or below the simulated amounts of N*, DFT's layers rebuild the face or react, so their saturation is unsure, and a real face may go on reacting.", "rev-vdW-DF2": 0.0, "r²SCAN+rVV10": 0.0, "optB88-vdW": 0.0, "RPBE": 0.0}], "agreement": {"margin": 25.0, "all methods but RPBE": {"on_each_member's_sign": {"agree": 0, "disagree": 0, "too_close_to_tell": 3}, "on_each_pair's_order": {"agree": 0, "disagree": 0, "too_close_to_tell": 3}}, "all methods": {"on_each_member's_sign": {"agree": 0, "disagree": 0, "too_close_to_tell": 3}, "on_each_pair's_order": {"agree": 0, "disagree": 0, "too_close_to_tell": 3}}, "r²SCAN+rVV10 against rev-vdW-DF2": {"on_each_member's_sign": {"agree": 0, "disagree": 0, "too_close_to_tell": 3}, "on_each_pair's_order": {"agree": 0, "disagree": 0, "too_close_to_tell": 3}, "mean_difference": -8.33, "mean_absolute_difference_as_percent_of_the_mean_size": null, "mean_absolute_difference_in_changes_between_members_as_percent_of_their_mean_size": null}, "optB88-vdW against rev-vdW-DF2": {"on_each_member's_sign": {"agree": 0, "disagree": 0, "too_close_to_tell": 3}, "on_each_pair's_order": {"agree": 0, "disagree": 0, "too_close_to_tell": 3}, "mean_difference": 0.0, "mean_absolute_difference_as_percent_of_the_mean_size": null, "mean_absolute_difference_in_changes_between_members_as_percent_of_their_mean_size": null}, "RPBE against rev-vdW-DF2": {"on_each_member's_sign": {"agree": 0, "disagree": 0, "too_close_to_tell": 3}, "on_each_pair's_order": {"agree": 0, "disagree": 0, "too_close_to_tell": 3}, "mean_difference": -8.33, "mean_absolute_difference_as_percent_of_the_mean_size": null, "mean_absolute_difference_in_changes_between_members_as_percent_of_their_mean_size": null}}}]}